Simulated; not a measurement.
{"series": "Thermal ALD from MoF5 and NH3 and then H2", "what_changes": "the film or its face", "about": "These values are gathered from the members' own records, and the series may have further members that aren't given here. A pair of members is compared in the methods that have both. The methods disagree on it if two put it in opposite orders, each by more than any stated margin, and it's otherwise too close to tell if one is within that margin. Signs are counted likewise. A percentage is null where the mean size is within the margin. Agreement between methods doesn't show that they're right.", "quantities": [{"quantity": "the lowest temperature at which the film grows, limited or not, in K", "methods_and_checks": ["Our own mean-field simulations of thermal ALD on one face of the film, every 25 °C from 50 to 650 °C, with rate constants from plane-wave DFT: rev-vdW-DF2's structures and vibrations, and each functional's single points. Doses are 10 Pa of the precursor for 2 s and 100 Pa of each co-reactant for 10 s. optB88-vdW is close kin to rev-vdW-DF2, and RPBE has no dispersion, which can give a molecule a false barrier to landing. The model has only the film's own surface and buries free carbon only where a quantity says so, so it can miss the decomposition that ends a real window. It assumes that by-products never return, so that an uphill cycle can run, that a dose of Si or B limits itself, and that just one layer of a compound film can react in a cycle, and mixes freely. It also assumes that H and a co-reactant's own species don't crowd the precursor's, though in DFT's layers they do. Many windows rest on that, so a note gives rev-vdW-DF2's value with shared crowding where it differs. Each cycle has its own list of steps, whose choice can change a carbon-bearing precursor's growth hundreds of times, and decide whether there is any. A full layer can jam, since a step's products need their whole size in it, which can give a false lack of growth. Growth can be very sensitive to those sizes: making one residue 7% smaller cut one cycle's a hundredfold, and giving fragments that differ only in H their own sizes, in place of one, moved some onsets by over 200 K, in several functionals alike. Growth counts as the film's where it's near its composition, the precursor doesn't go on depositing with its residues, and no one foreign solid stays favoured, with over one atom a nm² of its foreign elements on the face, through all the doses (in unlimited growth, the precursor's) of the last cycle, or of most of the last ones where they swing. One usually is after some dose, so a real film may be impure. Growth doesn't count as self-limited where a longer dose of the precursor, or of a co-reactant with Al or Zn, was found to raise the deposit steeply, to several layers. All four functionals put every checked deposition from a halide, a carbonyl or RuO4 too far uphill, by about half of its enthalpy's mean size, so a lack of growth, or etching, may be false even where they agree. This model missed our pass mark against published processes (70% of each outcome right, and temperatures within 50 K, better than guessing their median and 75% in order). So did an earlier version, whose cases guided its changes. It ran at its own doses, on flat faces, and is fitted to no case, but wasn't built blind to any. Growth counted, self-limited or not, at any temperature that the paper tried, unless one foreign solid stayed favoured. The figures are rev-vdW-DF2's. Its new cases are too few for a pass. Of 6 processes that grew the metal, it grew it in 3, but all of those are just old cases with one more dose. In 6 that grew an oxide or a nitride, it grew no metal, but nothing else either. For 7 precursors, its temperatures of decomposition were a mean 219 K from the published ones (42% of the absolute temperature; +162 K with its sign), or 120 K (23%; +40 K) if their carbon can become graphite, against 85 K for guessing their median. Many of the published ones are only upper bounds, and one is disputed. On the old cases, which are no test of the changes, it grew the metal in 19 of the 24 that did (RPBE in 4, and rev-vdW-DF2 in 2 if every adsorbate crowds every other), and wrongly in 3 of the 11 that didn't. It was off by 78 K (16%; +58 K) in 18 lowest reported temperatures of growth, against 47 K for guessing, and by 267 K (50%; +255 K) in 8 of decomposition, or 126 K (24%; +37 K) with graphite, against 86 K. Temperatures outside 50 to 650 °C count as those ends, and without graphite 9 of the 15 precursors didn't decompose below 650 °C. Most of the processes that grew the metal burn the ligands of Ru, Rh or Ir, and none confirms the model's growth from a chloride, or of a silicide or an aluminide. The model also missed our pass mark on published processes for Co, Cu, Ni, Pt, W and four nitrides, with no silicide or aluminide among them. They were listed beforehand, but the model was then changed after runs on closely related cycles, and a few weren't calculated. In rev-vdW-DF2 it grew the metal in 13 of 15 that did (7 if every adsorbate crowds every other, and 4 in RPBE), though two of those were only a Cu precursor's own decomposition. The count stayed at 13 until more of nitrogen's steps were added, which made it 14, but that came after these results had been seen, so the gain is no test. It grew the metal in just 2 of 12 more that had been set aside as poorer tests. It grew a conducting nitride in 2 of 10 that did, and only from 450 °C. Of 28 that gave an oxide, another nitride or nothing, it wrongly grew the conductor in 11 (4 with that crowding), and nothing in 14. With O₂ or O₃ as the only co-reactant, all 12 processes of Co, Cu, Ni and W really gave oxides, but it gave the metal in 7. It was off by a mean 122 K (23% of the absolute temperature; +89 K with its sign) in 11 lowest reported temperatures of growth, most of all on the nitrides, against 79 K for guessing their median. In 11 temperatures of decomposition, many only bounds and none on Cu or Ni, it was off by 264 K (51%; +264 K), or 135 K (26%; +84 K) with graphite, against 66 K. Those figures count as 650 °C the 2 that didn't grow below that, and the 7 that didn't decompose (1 with graphite)."], "members": [{"member": "Mo(110)", "note": "With shared crowding, 548 K. The cycles already deposit from 523 K in rev-vdW-DF2 (solid MoN), 448 K in r²SCAN+rVV10 (solid MoN) and 423 K in optB88-vdW (solid MoN), and only the favouring of that solid keeps this from counting. How much of it would form wasn't calculated. MoF4 leaves as fast as its vapour pressure in the model allows at 100 °C in rev-vdW-DF2; 175 to 225 °C in r²SCAN+rVV10; 150 to 175 °C in optB88-vdW. That rate is an upper bound, and the pressure can be several powers of ten off, so any etching, onset or end of growth there is unsure. Growth counts as self-limited at 300 to 650 °C in r²SCAN+rVV10; 275 to 650 °C in optB88-vdW, though it's unlimited at a lower temperature. Only thresholds tell the two apart, so it may still rise in step with the dose. ", "rev-vdW-DF2": 723.0, "r²SCAN+rVV10": 748.0, "optB88-vdW": 723.0, "RPBE": 523.0}, {"member": "β-Mo₂N(001)", "note": "None up to 923 K in r²SCAN+rVV10. With shared crowding, 623 K. On a nitride the model has only some of the states through which a real cycle may run, and the metal has to lose its halogens and organic ligands before it joins the film. That can decide the outcome, so a lack of growth may be false. In rev-vdW-DF2 a deposit of another composition grows at 375 to 625 °C, which doesn't count as the film. At 375 °C the solids gain 1.0 N for each Mo. Any metal from the precursor by itself grows at this compound face's rates, though it would soon cover the face, so such growth may be false. MoF4 leaves as fast as its vapour pressure in the model allows at 225 to 300 °C in r²SCAN+rVV10; 200 to 250 °C in optB88-vdW. That rate is an upper bound, and the pressure can be several powers of ten off, so any etching, onset or end of growth there is unsure. Near or below the simulated amounts of N*, DFT's layers rebuild the face or react, so their saturation is unsure, and a real face may go on reacting.", "rev-vdW-DF2": 923.0, "optB88-vdW": 923.0, "RPBE": 648.0}], "agreement": {"margin": 25.0, "all methods but RPBE": {"on_each_member's_sign": {"agree": 2, "disagree": 0}, "on_each_pair's_order": {"agree": 1, "disagree": 0}}, "all methods": {"on_each_member's_sign": {"agree": 2, "disagree": 0}, "on_each_pair's_order": {"agree": 1, "disagree": 0}}, "optB88-vdW against rev-vdW-DF2": {"on_each_member's_sign": {"agree": 2, "disagree": 0}, "on_each_pair's_order": {"agree": 1, "disagree": 0}, "mean_difference": 0.0, "mean_absolute_difference_as_percent_of_the_mean_size": 0.0, "mean_absolute_difference_in_changes_between_members_as_percent_of_their_mean_size": 0.0}, "RPBE against rev-vdW-DF2": {"on_each_member's_sign": {"agree": 2, "disagree": 0}, "on_each_pair's_order": {"agree": 1, "disagree": 0}, "mean_difference": -238.0, "mean_absolute_difference_as_percent_of_the_mean_size": 28.9, "mean_absolute_difference_in_changes_between_members_as_percent_of_their_mean_size": 37.5}}}, {"quantity": "the lowest temperature at which the precursor by itself goes on depositing its metal, or a carbide, nitride, oxide or phosphide of it, in K", "methods_and_checks": ["Our own mean-field simulations of thermal ALD on one face of the film, every 25 °C from 50 to 650 °C, with rate constants from plane-wave DFT: rev-vdW-DF2's structures and vibrations, and each functional's single points. Doses are 10 Pa of the precursor for 2 s and 100 Pa of each co-reactant for 10 s. optB88-vdW is close kin to rev-vdW-DF2, and RPBE has no dispersion, which can give a molecule a false barrier to landing. The model has only the film's own surface and buries free carbon only where a quantity says so, so it can miss the decomposition that ends a real window. It assumes that by-products never return, so that an uphill cycle can run, that a dose of Si or B limits itself, and that just one layer of a compound film can react in a cycle, and mixes freely. It also assumes that H and a co-reactant's own species don't crowd the precursor's, though in DFT's layers they do. Many windows rest on that, so a note gives rev-vdW-DF2's value with shared crowding where it differs. Each cycle has its own list of steps, whose choice can change a carbon-bearing precursor's growth hundreds of times, and decide whether there is any. A full layer can jam, since a step's products need their whole size in it, which can give a false lack of growth. Growth can be very sensitive to those sizes: making one residue 7% smaller cut one cycle's a hundredfold, and giving fragments that differ only in H their own sizes, in place of one, moved some onsets by over 200 K, in several functionals alike. Growth counts as the film's where it's near its composition, the precursor doesn't go on depositing with its residues, and no one foreign solid stays favoured, with over one atom a nm² of its foreign elements on the face, through all the doses (in unlimited growth, the precursor's) of the last cycle, or of most of the last ones where they swing. One usually is after some dose, so a real film may be impure. Growth doesn't count as self-limited where a longer dose of the precursor, or of a co-reactant with Al or Zn, was found to raise the deposit steeply, to several layers. All four functionals put every checked deposition from a halide, a carbonyl or RuO4 too far uphill, by about half of its enthalpy's mean size, so a lack of growth, or etching, may be false even where they agree. This model missed our pass mark against published processes (70% of each outcome right, and temperatures within 50 K, better than guessing their median and 75% in order). So did an earlier version, whose cases guided its changes. It ran at its own doses, on flat faces, and is fitted to no case, but wasn't built blind to any. Growth counted, self-limited or not, at any temperature that the paper tried, unless one foreign solid stayed favoured. The figures are rev-vdW-DF2's. Its new cases are too few for a pass. Of 6 processes that grew the metal, it grew it in 3, but all of those are just old cases with one more dose. In 6 that grew an oxide or a nitride, it grew no metal, but nothing else either. For 7 precursors, its temperatures of decomposition were a mean 219 K from the published ones (42% of the absolute temperature; +162 K with its sign), or 120 K (23%; +40 K) if their carbon can become graphite, against 85 K for guessing their median. Many of the published ones are only upper bounds, and one is disputed. On the old cases, which are no test of the changes, it grew the metal in 19 of the 24 that did (RPBE in 4, and rev-vdW-DF2 in 2 if every adsorbate crowds every other), and wrongly in 3 of the 11 that didn't. It was off by 78 K (16%; +58 K) in 18 lowest reported temperatures of growth, against 47 K for guessing, and by 267 K (50%; +255 K) in 8 of decomposition, or 126 K (24%; +37 K) with graphite, against 86 K. Temperatures outside 50 to 650 °C count as those ends, and without graphite 9 of the 15 precursors didn't decompose below 650 °C. Most of the processes that grew the metal burn the ligands of Ru, Rh or Ir, and none confirms the model's growth from a chloride, or of a silicide or an aluminide. The model also missed our pass mark on published processes for Co, Cu, Ni, Pt, W and four nitrides, with no silicide or aluminide among them. They were listed beforehand, but the model was then changed after runs on closely related cycles, and a few weren't calculated. In rev-vdW-DF2 it grew the metal in 13 of 15 that did (7 if every adsorbate crowds every other, and 4 in RPBE), though two of those were only a Cu precursor's own decomposition. The count stayed at 13 until more of nitrogen's steps were added, which made it 14, but that came after these results had been seen, so the gain is no test. It grew the metal in just 2 of 12 more that had been set aside as poorer tests. It grew a conducting nitride in 2 of 10 that did, and only from 450 °C. Of 28 that gave an oxide, another nitride or nothing, it wrongly grew the conductor in 11 (4 with that crowding), and nothing in 14. With O₂ or O₃ as the only co-reactant, all 12 processes of Co, Cu, Ni and W really gave oxides, but it gave the metal in 7. It was off by a mean 122 K (23% of the absolute temperature; +89 K with its sign) in 11 lowest reported temperatures of growth, most of all on the nitrides, against 79 K for guessing their median. In 11 temperatures of decomposition, many only bounds and none on Cu or Ni, it was off by 264 K (51%; +264 K), or 135 K (26%; +84 K) with graphite, against 66 K. Those figures count as 650 °C the 2 that didn't grow below that, and the 7 that didn't decompose (1 with graphite)."], "members": [{"member": "Mo(110)", "note": "None up to 923 K in rev-vdW-DF2 and RPBE. MoF4 leaves as fast as its vapour pressure in the model allows at 100 °C in rev-vdW-DF2; 175 to 225 °C in r²SCAN+rVV10; 150 to 175 °C in optB88-vdW. That rate is an upper bound, and the pressure can be several powers of ten off, so any etching, onset or end of growth there is unsure.", "r²SCAN+rVV10": 448.0, "optB88-vdW": 423.0}, {"member": "β-Mo₂N(001)", "note": "None up to 923 K in r²SCAN+rVV10, optB88-vdW and RPBE. On a nitride the model has only some of the states through which a real cycle may run, and the metal has to lose its halogens and organic ligands before it joins the film. That can decide the outcome, so a lack of growth may be false. Any metal from the precursor by itself grows at this compound face's rates, though it would soon cover the face, so such growth may be false. MoF4 leaves as fast as its vapour pressure in the model allows at 225 to 300 °C in r²SCAN+rVV10; 200 to 250 °C in optB88-vdW. That rate is an upper bound, and the pressure can be several powers of ten off, so any etching, onset or end of growth there is unsure.", "rev-vdW-DF2": 873.0}]}, {"quantity": "the width of the film's window of self-limited growth up to 400 °C, in K (25 for each temperature in it)", "methods_and_checks": ["Our own mean-field simulations of thermal ALD on one face of the film, every 25 °C from 50 to 650 °C, with rate constants from plane-wave DFT: rev-vdW-DF2's structures and vibrations, and each functional's single points. Doses are 10 Pa of the precursor for 2 s and 100 Pa of each co-reactant for 10 s. optB88-vdW is close kin to rev-vdW-DF2, and RPBE has no dispersion, which can give a molecule a false barrier to landing. The model has only the film's own surface and buries free carbon only where a quantity says so, so it can miss the decomposition that ends a real window. It assumes that by-products never return, so that an uphill cycle can run, that a dose of Si or B limits itself, and that just one layer of a compound film can react in a cycle, and mixes freely. It also assumes that H and a co-reactant's own species don't crowd the precursor's, though in DFT's layers they do. Many windows rest on that, so a note gives rev-vdW-DF2's value with shared crowding where it differs. Each cycle has its own list of steps, whose choice can change a carbon-bearing precursor's growth hundreds of times, and decide whether there is any. A full layer can jam, since a step's products need their whole size in it, which can give a false lack of growth. Growth can be very sensitive to those sizes: making one residue 7% smaller cut one cycle's a hundredfold, and giving fragments that differ only in H their own sizes, in place of one, moved some onsets by over 200 K, in several functionals alike. Growth counts as the film's where it's near its composition, the precursor doesn't go on depositing with its residues, and no one foreign solid stays favoured, with over one atom a nm² of its foreign elements on the face, through all the doses (in unlimited growth, the precursor's) of the last cycle, or of most of the last ones where they swing. One usually is after some dose, so a real film may be impure. Growth doesn't count as self-limited where a longer dose of the precursor, or of a co-reactant with Al or Zn, was found to raise the deposit steeply, to several layers. All four functionals put every checked deposition from a halide, a carbonyl or RuO4 too far uphill, by about half of its enthalpy's mean size, so a lack of growth, or etching, may be false even where they agree. This model missed our pass mark against published processes (70% of each outcome right, and temperatures within 50 K, better than guessing their median and 75% in order). So did an earlier version, whose cases guided its changes. It ran at its own doses, on flat faces, and is fitted to no case, but wasn't built blind to any. Growth counted, self-limited or not, at any temperature that the paper tried, unless one foreign solid stayed favoured. The figures are rev-vdW-DF2's. Its new cases are too few for a pass. Of 6 processes that grew the metal, it grew it in 3, but all of those are just old cases with one more dose. In 6 that grew an oxide or a nitride, it grew no metal, but nothing else either. For 7 precursors, its temperatures of decomposition were a mean 219 K from the published ones (42% of the absolute temperature; +162 K with its sign), or 120 K (23%; +40 K) if their carbon can become graphite, against 85 K for guessing their median. Many of the published ones are only upper bounds, and one is disputed. On the old cases, which are no test of the changes, it grew the metal in 19 of the 24 that did (RPBE in 4, and rev-vdW-DF2 in 2 if every adsorbate crowds every other), and wrongly in 3 of the 11 that didn't. It was off by 78 K (16%; +58 K) in 18 lowest reported temperatures of growth, against 47 K for guessing, and by 267 K (50%; +255 K) in 8 of decomposition, or 126 K (24%; +37 K) with graphite, against 86 K. Temperatures outside 50 to 650 °C count as those ends, and without graphite 9 of the 15 precursors didn't decompose below 650 °C. Most of the processes that grew the metal burn the ligands of Ru, Rh or Ir, and none confirms the model's growth from a chloride, or of a silicide or an aluminide. The model also missed our pass mark on published processes for Co, Cu, Ni, Pt, W and four nitrides, with no silicide or aluminide among them. They were listed beforehand, but the model was then changed after runs on closely related cycles, and a few weren't calculated. In rev-vdW-DF2 it grew the metal in 13 of 15 that did (7 if every adsorbate crowds every other, and 4 in RPBE), though two of those were only a Cu precursor's own decomposition. The count stayed at 13 until more of nitrogen's steps were added, which made it 14, but that came after these results had been seen, so the gain is no test. It grew the metal in just 2 of 12 more that had been set aside as poorer tests. It grew a conducting nitride in 2 of 10 that did, and only from 450 °C. Of 28 that gave an oxide, another nitride or nothing, it wrongly grew the conductor in 11 (4 with that crowding), and nothing in 14. With O₂ or O₃ as the only co-reactant, all 12 processes of Co, Cu, Ni and W really gave oxides, but it gave the metal in 7. It was off by a mean 122 K (23% of the absolute temperature; +89 K with its sign) in 11 lowest reported temperatures of growth, most of all on the nitrides, against 79 K for guessing their median. In 11 temperatures of decomposition, many only bounds and none on Cu or Ni, it was off by 264 K (51%; +264 K), or 135 K (26%; +84 K) with graphite, against 66 K. Those figures count as 650 °C the 2 that didn't grow below that, and the 7 that didn't decompose (1 with graphite)."], "members": [{"member": "Mo(110)", "note": "With shared crowding, 150 K. MoF4 leaves as fast as its vapour pressure in the model allows at 100 °C in rev-vdW-DF2; 175 to 225 °C in r²SCAN+rVV10; 150 to 175 °C in optB88-vdW. That rate is an upper bound, and the pressure can be several powers of ten off, so any etching, onset or end of growth there is unsure. Growth counts as self-limited at 300 to 650 °C in r²SCAN+rVV10; 275 to 650 °C in optB88-vdW, though it's unlimited at a lower temperature. Only thresholds tell the two apart, so it may still rise in step with the dose. ", "rev-vdW-DF2": 0.0, "r²SCAN+rVV10": 0.0, "optB88-vdW": 0.0, "RPBE": 175.0}, {"member": "β-Mo₂N(001)", "note": "With shared crowding, 75 K. On a nitride the model has only some of the states through which a real cycle may run, and the metal has to lose its halogens and organic ligands before it joins the film. That can decide the outcome, so a lack of growth may be false. In rev-vdW-DF2 a deposit of another composition grows at 375 to 625 °C, which doesn't count as the film. At 375 °C the solids gain 1.0 N for each Mo. Any metal from the precursor by itself grows at this compound face's rates, though it would soon cover the face, so such growth may be false. MoF4 leaves as fast as its vapour pressure in the model allows at 225 to 300 °C in r²SCAN+rVV10; 200 to 250 °C in optB88-vdW. That rate is an upper bound, and the pressure can be several powers of ten off, so any etching, onset or end of growth there is unsure. Near or below the simulated amounts of N*, DFT's layers rebuild the face or react, so their saturation is unsure, and a real face may go on reacting.", "rev-vdW-DF2": 0.0, "r²SCAN+rVV10": 0.0, "optB88-vdW": 0.0, "RPBE": 25.0}], "agreement": {"margin": 25.0, "all methods but RPBE": {"on_each_member's_sign": {"agree": 0, "disagree": 0, "too_close_to_tell": 2}, "on_each_pair's_order": {"agree": 0, "disagree": 0, "too_close_to_tell": 1}}, "all methods": {"on_each_member's_sign": {"agree": 0, "disagree": 0, "too_close_to_tell": 2}, "on_each_pair's_order": {"agree": 0, "disagree": 0, "too_close_to_tell": 1}}, "r²SCAN+rVV10 against rev-vdW-DF2": {"on_each_member's_sign": {"agree": 0, "disagree": 0, "too_close_to_tell": 2}, "on_each_pair's_order": {"agree": 0, "disagree": 0, "too_close_to_tell": 1}, "mean_difference": 0.0, "mean_absolute_difference_as_percent_of_the_mean_size": null, "mean_absolute_difference_in_changes_between_members_as_percent_of_their_mean_size": null}, "optB88-vdW against rev-vdW-DF2": {"on_each_member's_sign": {"agree": 0, "disagree": 0, "too_close_to_tell": 2}, "on_each_pair's_order": {"agree": 0, "disagree": 0, "too_close_to_tell": 1}, "mean_difference": 0.0, "mean_absolute_difference_as_percent_of_the_mean_size": null, "mean_absolute_difference_in_changes_between_members_as_percent_of_their_mean_size": null}, "RPBE against rev-vdW-DF2": {"on_each_member's_sign": {"agree": 0, "disagree": 0, "too_close_to_tell": 2}, "on_each_pair's_order": {"agree": 0, "disagree": 0, "too_close_to_tell": 1}, "mean_difference": 100.0, "mean_absolute_difference_as_percent_of_the_mean_size": null, "mean_absolute_difference_in_changes_between_members_as_percent_of_their_mean_size": null}}}]}